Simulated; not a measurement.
{"material": "P2₁/c LaTaO₄(100) on F-43m GaAs(110)", "family": "junctions of semiconductors and insulators", "design": {"substrate": "GaAs", "film": "LaTaO4", "fit": 1}, "method": "One abrupt interface between two stoichiometric slabs in vacuum, at 0 K, with the film strained to the substrate. Indices are on the axes of each space group's standard setting. Each crystal was relaxed beforehand in r²SCAN+rVV10 in VASP. The learned potential PET-MAD ranked its faces and endings, and with D3 chose the arrangement, and but for magnetic metals and some other magnets set the film's thinning and inner displacements and each slab's far face, which DFT holds as they are. r²SCAN+rVV10 in our DFT code (PAW, 480 eV, dipole correction) relaxed up to 6 Å on each side of the interface, and the same atoms of each slab alone, for up to three pairs of endings. The values are those of the pair with the highest work of separation less the cost of its two cuts, which is the potential's less what the bare slabs gain in DFT. Band edges are those of the unstrained bulk crystals in HSE06, plus any spin–orbit shift from r²SCAN in VASP, lined up by the atoms' potentials in each slab's middle, and followed to the interface along any field there.", "check_against_measurements": {"summary": "The valence offsets were compared with published measurements on 103 pairs, whatever face was measured, and the conduction offsets on 40, many of them derived from measured gaps. They were 0.91 and 0.93 eV off (root mean square). Half of the valence offsets were within 0.38 eV, but 19 missed by over 1 eV, and the worst by 3.9 eV. Sorted afterwards, those with a face that is said to be made neutral by a partly filled plane, or with a warning of a field, did no better than predicting no change, and those with a gap of over 6 eV were about 1.2 eV off. The work and the dipole are unchecked. About a fifth of the library was added after this comparison: most of its magnets, ordered alloys and semimetals, every crystal of over 24 atoms, and those with Pr, Nd or a noble gas.", "properties": {"valence offset": {"bar": "missed, with a mean error in a change of 0.92 eV, against a bar of 0.35 and 1.76 for predicting no change", "least_change_taken_as_resolved": "0.95 eV"}, "conduction offset": {"bar": "missed, with a mean error in a change of 0.70 eV, against a bar of 0.35 and 1.42 for predicting no change", "least_change_taken_as_resolved": "0.95 eV"}}}, "known_limit": "Our DFT code often warns that a k-mesh, which is shifted off Γ, lacks the crystal's symmetry. For 107 bulk crystals with that warning, the HSE06 gaps were within 0.1 eV of VASP's. Its effect on the slabs is untested.", "warnings": ["Nothing tests how far the two crystals would react in time, or whether this interface could be grown. Other faces, endings or oxygen contents can give very different values."], "substrate": {"formula": "GaAs", "space_group": "F-43m", "lattice_lengths_A": [5.65, 5.65, 5.65], "face": "(110)", "cells_in_the_ending": 1, "outer_planes_before_relaxing": "GaAs, GaAs at 2.0 Å", "on_the_relaxed_bare_face": "each element's outermost atom lies at a depth of 0.0 Å for As and 0.7 Å for Ga", "hse06_gap_eV": 1.31, "r2scan_rvv10_gap_without_spin_orbit_coupling_eV": 1.02, "spin_orbit_coupling_included": true, "bare_ionisation_energy_eV": 5.17, "bare_electron_affinity_eV": 3.86}, "film": {"formula": "LaTaO4", "space_group": "P2_1/c", "lattice_lengths_A": [7.617, 5.561, 7.799], "face": "(100)", "cells_in_the_ending": 1, "outer_planes_before_relaxing": "La₂O₂, O₂ at 0.3 Å, Ta₂O₂ at 1.6 Å, O₂ at 2.5 Å", "on_the_relaxed_bare_face": "each element's outermost atom lies at a depth of 0.0 Å for O, 0.7 Å for La and 1.4 Å for Ta", "note": "The lattice lengths are the unstrained crystal's, and the bare levels the strained film's.", "hse06_gap_eV": 5.0, "r2scan_rvv10_gap_without_spin_orbit_coupling_eV": 3.98, "spin_orbit_coupling_included": true, "bare_ionisation_energy_eV": 7.48, "bare_electron_affinity_eV": 2.48}, "fit": "1 cell of LaTaO₄(100) on 2 of GaAs(110), with [010] along [001], in 45.1 Å² and 120 atoms; the film is strained by +2.5% and +1.6% in the plane and −1.6% along its normal", "values": {"valence_offset_eV": -3.95, "conduction_offset_eV": -0.26, "work_of_separation_J_per_m2": 0.8, "shortest_distance_across_A": 2.01, "interface_dipole_eV": -1.64, "alignment": "staggered (type II), with the lower conduction edge in LaTaO₄ and the higher valence edge in GaAs"}, "standard_errors": {}, "definitions": {"valence_offset_eV": "The film's valence edge less the substrate's.", "conduction_offset_eV": "The film's conduction edge less the substrate's.", "work_of_separation_J_per_m2": "The energy to part the interface into two relaxed slabs, with the film still strained.", "shortest_distance_across_A": "The shortest distance between an atom of the substrate and one of the film.", "interface_dipole_eV": "How far joining raises the film's levels against the substrate's, from where a common vacuum level puts them."}, "search": ["the learned potential PET-MAD, with D3's dispersion, relaxed 32 placings, and has a work of separation of 0.75 J/m² for this one", "GaAs ends, before relaxing and in one cell of its face, in GaAs, GaAs at 2.0 Å", "LaTaO₄ ends, before relaxing and in one cell of its face, in La₂O₂, O₂ at 0.3 Å, Ta₂O₂ at 1.6 Å, O₂ at 2.5 Å"], "other_endings": [], "bonding": "shortest distance across 2.01 Å (O–Ga, the film's atom first); contacts within 1.17 times their covalent radii and 0.7 Å of both atoms' shortest: O–Ga 4.4 per nm² at 2.01–2.12 Å, La–As 4.4 per nm² at 3.06–3.12 Å", "structure": {"cell_A": [[0.0, 5.65, 0.0], [-7.99, 0.0, 0.0], [0.0, 0.0, 57.6]], "symbols": "Ga As Ga As Ga As Ga As Ga As Ga As Ga As Ga As Ga As Ga As Ga As Ga As Ga As Ga As Ga As Ga As Ga As Ga As Ga As Ga As Ga As Ga As Ga As Ga As O O La La O O Ta Ta O O O O O O O O Ta Ta O O La La O O O O La La O O Ta Ta O O O O O O O O Ta Ta O O La La O O O O La La O O Ta Ta O O O O O O O O Ta Ta O O La La O O", "substrate_atoms": 48, "positions_from_the_learned_potential_A": [[-2.0, 2.42, 7.27], [-4.0, 1.23, 6.6], [-4.0, 0.01, 8.75], [-2.0, 4.25, 8.85], [-2.0, 2.81, 10.85], [-4.0, 1.39, 10.82], [-3.99, 0.0, 12.83], [-2.0, 4.24, 12.83], [-2.0, 2.82, 14.83], [-3.99, 1.41, 14.83], [-3.99, 0.0, 16.82], [-2.0, 4.24, 16.82], [-2.0, 2.82, 18.82], [-3.99, 1.41, 18.82], [-3.99, 0.0, 20.82], [-2.0, 4.24, 20.82], [-2.0, 2.82, 22.82], [-3.99, 1.41, 22.82], [-4.0, 0.02, 24.85], [-2.0, 4.25, 24.78], [-2.0, 2.83, 26.75], [-4.0, 1.43, 26.85], [-3.98, 5.45, 28.72], [-1.97, 4.11, 28.78], [-6.0, 2.42, 7.27], [-0.01, 1.23, 6.6], [-0.0, 0.01, 8.75], [-6.0, 4.25, 8.85], [-5.99, 2.81, 10.85], [-0.0, 1.39, 10.82], [-7.99, 0.0, 12.83], [-5.99, 4.24, 12.83], [-5.99, 2.82, 14.83], [0.0, 1.41, 14.83], [0.0, 0.0, 16.82], [-5.99, 4.24, 16.82], [-5.99, 2.82, 18.82], [-7.99, 1.41, 18.82], [-7.99, 0.0, 20.82], [-5.99, 4.24, 20.82], [-5.99, 2.82, 22.82], [0.0, 1.41, 22.82], [-7.99, 0.01, 24.84], [-5.99, 4.24, 24.79], [-6.0, 2.86, 26.79], [-7.99, 1.44, 26.83], [-0.03, 5.52, 28.73], [-6.02, 4.14, 28.83], [-4.88, 3.67, 51.0], [-0.88, 0.97, 51.0], [-3.15, 5.17, 50.24], [-7.14, 5.12, 50.26], [-5.2, 0.79, 50.66], [-1.21, 3.85, 50.66], [-5.1, 2.38, 49.64], [-1.1, 2.26, 49.64], [-7.02, 2.7, 49.56], [-3.03, 1.94, 49.56], [-0.58, 0.51, 48.54], [-4.59, 4.12, 48.54], [-5.26, 1.29, 47.9], [-1.27, 3.34, 47.89], [-6.82, 4.7, 46.99], [-2.82, 5.59, 47.01], [-0.74, 5.02, 46.96], [-4.74, 5.26, 46.96], [-0.63, 0.83, 45.7], [-4.59, 3.79, 45.7], [-2.72, 2.22, 45.71], [-6.72, 2.41, 45.68], [-0.9, 3.82, 45.37], [-4.9, 0.81, 45.37], [-6.6, 3.65, 43.69], [-2.6, 1.01, 43.69], [-4.78, 5.24, 43.36], [-0.78, 5.06, 43.38], [-6.86, 0.98, 43.37], [-2.9, 3.69, 43.35], [-6.77, 2.42, 42.1], [-2.76, 2.23, 42.12], [-0.68, 2.77, 42.11], [-4.66, 1.89, 42.1], [-2.14, 0.47, 41.24], [-6.16, 4.17, 41.24], [-6.91, 1.34, 40.48], [-2.89, 3.3, 40.47], [-0.38, 4.7, 39.61], [-4.39, 5.6, 39.63], [-2.27, 5.05, 39.62], [-6.28, 5.24, 39.6], [-2.18, 0.83, 38.36], [-6.14, 3.79, 38.36], [-4.27, 2.22, 38.36], [-0.27, 2.41, 38.34], [-2.44, 3.82, 38.02], [-6.45, 0.81, 38.03], [-0.16, 3.65, 36.35], [-4.14, 1.01, 36.35], [-6.32, 5.24, 36.02], [-2.32, 5.06, 36.04], [-0.42, 0.98, 36.02], [-4.44, 3.69, 36.0], [-0.33, 2.42, 34.77], [-4.36, 2.26, 34.76], [-2.23, 2.75, 34.71], [-6.25, 1.87, 34.75], [-3.83, 0.81, 33.5], [-7.78, 4.22, 33.93], [-0.39, 1.33, 33.11], [-4.67, 3.59, 33.38], [-2.05, 4.81, 32.27], [-6.05, 5.49, 32.1], [-3.97, 5.0, 32.12], [-7.95, 5.14, 32.22], [-3.93, 0.63, 30.63], [-7.89, 3.5, 31.31], [-5.93, 2.18, 31.3], [-1.94, 2.26, 31.27], [-3.99, 3.45, 31.0], [-0.16, 0.67, 30.55]], "relaxed_positions_A": [[-2.0, 2.42, 7.27], [-4.0, 1.23, 6.6], [-4.0, 0.01, 8.75], [-2.0, 4.25, 8.85], [-2.0, 2.81, 10.85], [-4.0, 1.39, 10.82], [-3.99, 0.0, 12.83], [-2.0, 4.24, 12.83], [-2.0, 2.82, 14.83], [-3.99, 1.41, 14.83], [-3.99, 0.0, 16.82], [-2.0, 4.24, 16.82], [-2.0, 2.82, 18.82], [-3.99, 1.41, 18.82], [-3.99, 0.0, 20.82], [-2.0, 4.24, 20.82], [-2.0, 2.82, 22.82], [-3.99, 1.41, 22.82], [-4.0, 0.02, 24.84], [-2.0, 4.25, 24.79], [-1.99, 2.83, 26.75], [-3.99, 1.42, 26.87], [-3.97, 5.44, 28.73], [-1.96, 4.11, 28.78], [-6.0, 2.42, 7.27], [-0.01, 1.23, 6.6], [-0.0, 0.01, 8.75], [-6.0, 4.25, 8.85], [-5.99, 2.81, 10.85], [-0.0, 1.39, 10.82], [-7.99, 0.0, 12.83], [-5.99, 4.24, 12.83], [-5.99, 2.82, 14.83], [0.0, 1.41, 14.83], [0.0, 0.0, 16.82], [-5.99, 4.24, 16.82], [-5.99, 2.82, 18.82], [-7.99, 1.41, 18.82], [-7.99, 0.0, 20.82], [-5.99, 4.24, 20.82], [-5.99, 2.82, 22.82], [0.0, 1.41, 22.82], [-7.98, 0.01, 24.83], [-5.99, 4.25, 24.79], [-5.99, 2.86, 26.78], [-7.98, 1.43, 26.84], [-0.01, 5.52, 28.74], [-6.01, 4.15, 28.83], [-4.92, 3.68, 51.03], [-0.92, 0.97, 51.03], [-3.19, 5.17, 50.27], [-7.18, 5.12, 50.28], [-5.24, 0.79, 50.69], [-1.25, 3.86, 50.69], [-5.14, 2.38, 49.67], [-1.14, 2.26, 49.67], [-7.06, 2.7, 49.58], [-3.07, 1.95, 49.58], [-0.62, 0.52, 48.57], [-4.63, 4.12, 48.56], [-5.3, 1.3, 47.93], [-1.31, 3.34, 47.92], [-6.86, 4.71, 47.02], [-2.86, 5.59, 47.04], [-0.78, 5.03, 46.99], [-4.78, 5.26, 46.98], [-0.67, 0.84, 45.73], [-4.63, 3.79, 45.73], [-2.76, 2.23, 45.73], [-6.76, 2.42, 45.71], [-0.94, 3.83, 45.4], [-4.94, 0.82, 45.4], [-6.64, 3.65, 43.72], [-2.64, 1.01, 43.72], [-4.82, 5.25, 43.39], [-0.82, 5.06, 43.41], [-6.9, 0.99, 43.4], [-2.94, 3.7, 43.38], [-6.81, 2.42, 42.13], [-2.8, 2.24, 42.14], [-0.72, 2.77, 42.14], [-4.7, 1.9, 42.13], [-2.18, 0.48, 41.26], [-6.2, 4.17, 41.27], [-6.95, 1.35, 40.51], [-2.93, 3.3, 40.5], [-0.42, 4.7, 39.64], [-4.43, 5.6, 39.66], [-2.31, 5.05, 39.64], [-6.32, 5.24, 39.63], [-2.22, 0.84, 38.38], [-6.18, 3.79, 38.39], [-4.31, 2.23, 38.39], [-0.31, 2.42, 38.36], [-2.48, 3.83, 38.05], [-6.49, 0.82, 38.05], [-0.2, 3.65, 36.37], [-4.18, 1.01, 36.37], [-6.36, 5.25, 36.04], [-2.36, 5.06, 36.07], [-0.46, 0.99, 36.05], [-4.48, 3.7, 36.03], [-0.36, 2.43, 34.78], [-4.39, 2.26, 34.78], [-2.26, 2.77, 34.73], [-6.28, 1.86, 34.78], [-3.82, 0.72, 33.63], [-7.79, 4.22, 33.96], [-0.43, 1.35, 33.13], [-4.69, 3.55, 33.38], [-2.04, 4.8, 32.29], [-6.04, 5.52, 32.16], [-3.97, 5.0, 32.17], [-7.96, 5.16, 32.24], [-3.91, 0.63, 30.68], [-7.87, 3.52, 31.33], [-5.94, 2.18, 31.24], [-1.94, 2.3, 31.25], [-4.0, 3.46, 31.03], [-0.14, 0.67, 30.57]], "largest_force_eV_per_A": 0.017}, "notes_on_the_results": {"warnings": ["In the slab of LaTaO₄, the elements' potentials have shifted from the bulk's by amounts that differ by 0.35 eV, and their mean places its edges."]}, "run_times": ["structure search with the learned potential PET-MAD and D3 (120 atoms): 244 s on 16 vCPUs (Intel Xeon).", "r²SCAN+rVV10 potentials and edges of a bulk crystal in our DFT code, 2 runs (2 to 24 atoms): 8 to 9 s each on 16 vCPUs (AMD EPYC, Intel Xeon).", "HSE06 band edges of a bulk crystal in our DFT code (2 atoms): 11 s on 16 vCPUs (Intel Xeon).", "HSE06 band edges of a bulk crystal in our DFT code (24 atoms): 14 s on 60 vCPUs (AMD EPYC).", "r²SCAN+rVV10 relaxation of a slab in our DFT code, 3 runs (48 to 120 atoms): 39 to 273 s each on 16 vCPUs (AMD EPYC).", "r²SCAN+rVV10 single point of a slab in our DFT code, 3 runs (48 to 120 atoms): 36 to 162 s each on 16 vCPUs (AMD EPYC, Intel Xeon)."]}